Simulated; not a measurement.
{"series": "Paramagnetic pairs with a vacancy of N in orthorhombic Si₂N₂O, at the charge +1", "what_changes": "its partner (a small v is a vacancy)", "about": "These values are gathered from the members' own records, and the series may have further members that aren't given here. A pair of members is compared in the methods that have both. The methods disagree on it if two put it in opposite orders, each by more than any stated margin, and it's otherwise too close to tell if one is within that margin. Signs are counted likewise. A percentage is null where the mean size is within the margin. Agreement between methods doesn't show that they're right.", "quantities": [{"quantity": "the principal hyperfine coupling of ¹⁴N, for the shell and along the axis where it's largest in HSE06, in MHz", "methods_and_checks": ["These are calculated by DFT in VASP, in HSE06, a dielectric-dependent PBE0, r²SCAN and PBEsol, all at HSE06's static structure, with no spin–orbit coupling. Even in the hybrids, a small isotropic part can be off by tens of per cent or more for that reason, as each record's tests on radicals show. Each cell has one k-point. For the same spin density a coupling goes as 1/S. Against measured couplings, HSE06's median error in size was 7% for nuclei other than transition-metal guests' own, which passed our check, and 39% for those, which missed it: d³ and d⁵ ions were too small, and the d⁷ and d⁸ ions of Co, Ni and Cu too large."], "members": [{"member": "Al_Si, S = 1/2", "note": "never the lowest charge; perhaps not the lowest state", "HSE06": 20.4, "DD-PBE0": 20.9, "r²SCAN": 22.7, "PBEsol": 17.7}, {"member": "F_O, S = 1/2", "note": "never the lowest charge", "HSE06": 22.6, "DD-PBE0": 23.0, "r²SCAN": 24.3, "PBEsol": 21.0}, {"member": "H_i, S = 1/2", "note": "never the lowest charge", "HSE06": 24.5, "DD-PBE0": 25.1, "r²SCAN": 27.2, "PBEsol": 21.8}, {"member": "O_N, S = 1/2", "note": "never the lowest charge", "HSE06": 19.9, "DD-PBE0": 20.2, "r²SCAN": 22.0, "PBEsol": 18.4}, {"member": "v_Si, S = 1", "HSE06": 51.7, "DD-PBE0": 52.7, "r²SCAN": 63.6, "PBEsol": 43.8}], "agreement": {"margin": 1.0, "all methods": {"on_each_member's_sign": {"agree": 5, "disagree": 0}, "on_each_pair's_order": {"agree": 8, "disagree": 0, "too_close_to_tell": 2}}, "DD-PBE0 against HSE06": {"on_each_member's_sign": {"agree": 5, "disagree": 0}, "on_each_pair's_order": {"agree": 9, "disagree": 0, "too_close_to_tell": 1}, "mean_difference": 0.56, "mean_absolute_difference_as_percent_of_the_mean_size": 2.0, "mean_absolute_difference_in_changes_between_members_as_percent_of_their_mean_size": 2.4}, "r²SCAN against HSE06": {"on_each_member's_sign": {"agree": 5, "disagree": 0}, "on_each_pair's_order": {"agree": 9, "disagree": 0, "too_close_to_tell": 1}, "mean_difference": 4.14, "mean_absolute_difference_as_percent_of_the_mean_size": 14.9, "mean_absolute_difference_in_changes_between_members_as_percent_of_their_mean_size": 31.0}, "PBEsol against HSE06": {"on_each_member's_sign": {"agree": 5, "disagree": 0}, "on_each_pair's_order": {"agree": 8, "disagree": 0, "too_close_to_tell": 2}, "mean_difference": -3.28, "mean_absolute_difference_as_percent_of_the_mean_size": 11.8, "mean_absolute_difference_in_changes_between_members_as_percent_of_their_mean_size": 20.5}}}, {"quantity": "the principal hyperfine coupling of ¹⁷O, for the shell and along the axis where it's largest in HSE06, in MHz", "methods_and_checks": ["These are calculated by DFT in VASP, in HSE06, a dielectric-dependent PBE0, r²SCAN and PBEsol, all at HSE06's static structure, with no spin–orbit coupling. Even in the hybrids, a small isotropic part can be off by tens of per cent or more for that reason, as each record's tests on radicals show. Each cell has one k-point. For the same spin density a coupling goes as 1/S. Against measured couplings, HSE06's median error in size was 7% for nuclei other than transition-metal guests' own, which passed our check, and 39% for those, which missed it: d³ and d⁵ ions were too small, and the d⁷ and d⁸ ions of Co, Ni and Cu too large."], "members": [{"member": "Al_Si, S = 1/2", "note": "never the lowest charge; perhaps not the lowest state", "HSE06": -52.0, "DD-PBE0": -52.4, "r²SCAN": -55.5, "PBEsol": -49.7}, {"member": "F_O, S = 1/2", "note": "never the lowest charge", "HSE06": -62.3, "DD-PBE0": -62.8, "r²SCAN": -65.4, "PBEsol": -60.2}, {"member": "H_i, S = 1/2", "note": "never the lowest charge", "HSE06": -62.8, "DD-PBE0": -63.3, "r²SCAN": -66.8, "PBEsol": -60.4}, {"member": "O_N, S = 1/2", "note": "never the lowest charge", "HSE06": -61.0, "DD-PBE0": -62.2, "r²SCAN": -65.4, "PBEsol": -55.4}, {"member": "v_Si, S = 1", "HSE06": -11.0, "DD-PBE0": -10.9, "r²SCAN": -12.9, "PBEsol": -11.6}], "agreement": {"margin": 1.0, "all methods": {"on_each_member's_sign": {"agree": 5, "disagree": 0}, "on_each_pair's_order": {"agree": 8, "disagree": 0, "too_close_to_tell": 2}}, "DD-PBE0 against HSE06": {"on_each_member's_sign": {"agree": 5, "disagree": 0}, "on_each_pair's_order": {"agree": 8, "disagree": 0, "too_close_to_tell": 2}, "mean_difference": -0.5, "mean_absolute_difference_as_percent_of_the_mean_size": 1.1, "mean_absolute_difference_in_changes_between_members_as_percent_of_their_mean_size": 2.4}, "r²SCAN against HSE06": {"on_each_member's_sign": {"agree": 5, "disagree": 0}, "on_each_pair's_order": {"agree": 8, "disagree": 0, "too_close_to_tell": 2}, "mean_difference": -3.38, "mean_absolute_difference_as_percent_of_the_mean_size": 6.8, "mean_absolute_difference_in_changes_between_members_as_percent_of_their_mean_size": 5.2}, "PBEsol against HSE06": {"on_each_member's_sign": {"agree": 5, "disagree": 0}, "on_each_pair's_order": {"agree": 9, "disagree": 0, "too_close_to_tell": 1}, "mean_difference": 2.36, "mean_absolute_difference_as_percent_of_the_mean_size": 5.2, "mean_absolute_difference_in_changes_between_members_as_percent_of_their_mean_size": 11.2}}}, {"quantity": "the principal hyperfine coupling of ²⁹Si, for the shell and along the axis where it's largest in HSE06, in MHz", "methods_and_checks": ["These are calculated by DFT in VASP, in HSE06, a dielectric-dependent PBE0, r²SCAN and PBEsol, all at HSE06's static structure, with no spin–orbit coupling. Even in the hybrids, a small isotropic part can be off by tens of per cent or more for that reason, as each record's tests on radicals show. Each cell has one k-point. For the same spin density a coupling goes as 1/S. Against measured couplings, HSE06's median error in size was 7% for nuclei other than transition-metal guests' own, which passed our check, and 39% for those, which missed it: d³ and d⁵ ions were too small, and the d⁷ and d⁸ ions of Co, Ni and Cu too large."], "members": [{"member": "Al_Si, S = 1/2", "note": "never the lowest charge; perhaps not the lowest state", "HSE06": -292.0, "DD-PBE0": -291.0, "r²SCAN": -320.0, "PBEsol": -291.0}, {"member": "F_O, S = 1/2", "note": "never the lowest charge", "HSE06": -411.0, "DD-PBE0": -416.0, "r²SCAN": -427.0, "PBEsol": -392.0}, {"member": "H_i, S = 1/2", "note": "never the lowest charge", "HSE06": -388.0, "DD-PBE0": -388.0, "r²SCAN": -419.0, "PBEsol": -382.0}, {"member": "O_N, S = 1/2", "note": "never the lowest charge", "HSE06": -433.0, "DD-PBE0": -438.0, "r²SCAN": -446.0, "PBEsol": -412.0}, {"member": "v_Si, S = 1", "HSE06": 16.1, "DD-PBE0": 16.6, "r²SCAN": 16.9, "PBEsol": 14.6}], "agreement": {"margin": 1.0, "all methods": {"on_each_member's_sign": {"agree": 5, "disagree": 0}, "on_each_pair's_order": {"agree": 10, "disagree": 0}}, "DD-PBE0 against HSE06": {"on_each_member's_sign": {"agree": 5, "disagree": 0}, "on_each_pair's_order": {"agree": 10, "disagree": 0}, "mean_difference": -1.7, "mean_absolute_difference_as_percent_of_the_mean_size": 0.7, "mean_absolute_difference_in_changes_between_members_as_percent_of_their_mean_size": 1.7}, "r²SCAN against HSE06": {"on_each_member's_sign": {"agree": 5, "disagree": 0}, "on_each_pair's_order": {"agree": 10, "disagree": 0}, "mean_difference": -17.4, "mean_absolute_difference_as_percent_of_the_mean_size": 5.8, "mean_absolute_difference_in_changes_between_members_as_percent_of_their_mean_size": 7.7}, "PBEsol against HSE06": {"on_each_member's_sign": {"agree": 5, "disagree": 0}, "on_each_pair's_order": {"agree": 10, "disagree": 0}, "mean_difference": 9.1, "mean_absolute_difference_as_percent_of_the_mean_size": 3.1, "mean_absolute_difference_in_changes_between_members_as_percent_of_their_mean_size": 6.2}}}]}